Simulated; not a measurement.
{"formula": "K5SiO4(OH)", "space_group": "C2/m", "property": "Bader charges", "method": {"name": "r²SCAN, with Bader's analysis of the density", "program": "our DFT code", "known_error": "In our tests on over 100 crystals, our DFT code's and VASP's mean charges of an element differed by 0.01 e in the median, and by about 0.3 e at most, in perchlorates, where our DFT code's match a calculation with all the electrons."}, "notes": ["Sites are numbered by element in the order of the structure's list, and are given only where an element's atoms differ by 0.05 e or more.", "A Bader charge is not an oxidation state: in a salt it's usually smaller, and in an alloy it also counts how the atoms share the space.", "Our own script averages the atoms' charges, and gives any maximum of the density on a bond between two like atoms of a non-metal or metalloid to those atoms.", "The remaining notes are on the crystal's structure and ground state.", "The gap in r²SCAN is typically 20 to 30% too narrow, by our tests."], "structure": {"cell": {"a": 7.041, "b": 10.273, "c": 11.445, "beta": 106.68}, "sites": [["K", "4g", 0, 0.1908, 0], ["K", "4i", 0.2232, 0, 0.4655], ["K", "4i", 0.2897, 0, 0.8993], ["K", "8j", 0.1531, 0.2605, 0.3046], ["H", "4h", 0, 0.292, 0.5], ["Si", "4i", 0.3299, 0, 0.1976], ["O", "4h", 0, 0.1982, 0.5], ["O", "4i", 0.0982, 0, 0.2031], ["O", "4i", 0.4854, 0, 0.3358], ["O", "8j", 0.1277, 0.3697, 0.8759]], "relaxed_in": "r²SCAN", "starting_structure": "a guess, made by putting other elements into another crystal's structure, and relaxing or resizing it with learned potentials"}, "values": {"mean_charges_e": {"K": 0.83, "H": 0.49, "Si": 3.27, "O": -1.58}, "charges_of_unlike_sites_e": {"O1": -1.33, "O2": -1.65, "O3": -1.65, "O4": -1.64}, "mean_basin_volumes_Å3": {"K": 19.4, "H": 3.3, "Si": 2.9, "O": 18.8}}, "ground_state": {"method": "r²SCAN", "program": "our DFT code", "energy_above_hull_meV_per_atom": 0, "magnetic_order": "none"}, "run_times": {"this_property": ["Our DFT code, r²SCAN single point with Bader charges (24 atoms, 96 k-points): 23 s on 16 vCPUs (Intel Xeon)."]}}